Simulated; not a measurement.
{"formula": "TiPtAl", "space_group": "P-62c", "property": "magnetic ground state among collinear orders", "method": {"name": "r²SCAN", "program": "dft", "known_error": "On metals with no moment on V to Ni or in an f shell in our tests, it told rightly whether a magnet has a net moment or is an antiferromagnet in 4 of 7, gave moments to 7 of 18 that have no magnetic order, and made weak magnets' moments several times too large. Its competing phases and elements may have used any of our builds. Put on one zero, their energies agreed within 0.13 meV per atom in nine of ten, but about one magnetic run in fifty ended in another state."}, "notes": ["The values leave out spin–orbit coupling."], "values": {"magnetic_order": "none", "kind_of_order_is_decided_in_this_method": true, "net_moment_μB_per_formula_unit": 0.0}, "structure": {"cell": {"a": 6.954, "c": 6.81}, "sites": [["Ti", "6h", 0.0254, 0.4125, 0.25], ["Pt", "2b", 0, 0, 0.25], ["Pt", "4f", "1/3", "2/3", 0.5346], ["Al", "6g", 0.7314, 0, 0]], "relaxed_in": "r²SCAN", "starting_structure": "a guess, made by putting other elements into another crystal's structure, and relaxing or resizing it with learned potentials"}, "ground_state": {"method": "r²SCAN", "program": "dft", "energy_above_hull_meV_per_atom": 0}, "notes_on_the_results": {"notes": ["No lower state came from starting with parallel or opposed spins."]}}